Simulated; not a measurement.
{"material": "Pmc2₁ AlInN₂(100) [wurtzite (11-20)] on F-43m GaAs(110)", "family": "junctions of semiconductors and insulators", "design": {"substrate": "GaAs", "film": "AlInN2", "fit": 1}, "method": "One abrupt interface between two stoichiometric slabs in vacuum, at 0 K, with the film strained to the substrate. Indices are on the axes of each space group's standard setting. Each crystal was relaxed beforehand in r²SCAN+rVV10 in VASP. The learned potential PET-MAD ranked its faces and endings, and with D3 chose the arrangement, and but for magnetic metals and some other magnets set the film's thinning and inner displacements and each slab's far face, which DFT holds as they are. r²SCAN+rVV10 in our DFT code (PAW, 480 eV, dipole correction) relaxed up to 6 Å on each side of the interface, and the same atoms of each slab alone, for up to three pairs of endings. The values are those of the pair with the highest work of separation less the cost of its two cuts, which is the potential's less what the bare slabs gain in DFT. Band edges are those of the unstrained bulk crystals in HSE06, plus any spin–orbit shift from r²SCAN in VASP, lined up by the atoms' potentials in each slab's middle, and followed to the interface along any field there.", "check_against_measurements": {"summary": "The valence offsets were compared with published measurements on 103 pairs, whatever face was measured, and the conduction offsets on 40, many of them derived from measured gaps. They were 0.91 and 0.93 eV off (root mean square). Half of the valence offsets were within 0.38 eV, but 19 missed by over 1 eV, and the worst by 3.9 eV. Sorted afterwards, those with a face that is said to be made neutral by a partly filled plane, or with a warning of a field, did no better than predicting no change, and those with a gap of over 6 eV were about 1.2 eV off. The work and the dipole are unchecked. About a fifth of the library was added after this comparison: most of its magnets, ordered alloys and semimetals, every crystal of over 24 atoms, and those with Pr, Nd or a noble gas.", "properties": {"valence offset": {"bar": "missed, with a mean error in a change of 0.92 eV, against a bar of 0.35 and 1.76 for predicting no change", "least_change_taken_as_resolved": "0.95 eV"}, "conduction offset": {"bar": "missed, with a mean error in a change of 0.70 eV, against a bar of 0.35 and 1.42 for predicting no change", "least_change_taken_as_resolved": "0.95 eV"}}}, "known_limit": "Our DFT code often warns that a k-mesh, which is shifted off Γ, lacks the crystal's symmetry. For 107 bulk crystals with that warning, the HSE06 gaps were within 0.1 eV of VASP's. Its effect on the slabs is untested.", "warnings": ["Under this face, AlInN₂'s ordered cell has planes with unlike shares of In and Al, where a random alloy's are alike. So its bare levels and the values belong to this ordering and ending, and needn't be the alloy's.", "AlInN₂ is a small ordered cell, which stands for a crystal whose mixed atoms are usually disordered. Its gap and band edges may differ from a random one's by a few tenths of an eV.", "Nothing tests how far the two crystals would react in time, or whether this interface could be grown. Other faces, endings or oxygen contents can give very different values."], "substrate": {"formula": "GaAs", "space_group": "F-43m", "lattice_lengths_A": [5.65, 5.65, 5.65], "face": "(110)", "cells_in_the_ending": 1, "outer_planes_before_relaxing": "GaAs, GaAs at 2.0 Å", "on_the_relaxed_bare_face": "each element's outermost atom lies at a depth of 0.0 Å for As and 0.7 Å for Ga", "hse06_gap_eV": 1.31, "r2scan_rvv10_gap_without_spin_orbit_coupling_eV": 1.02, "spin_orbit_coupling_included": true, "bare_ionisation_energy_eV": 5.17, "bare_electron_affinity_eV": 3.86}, "film": {"formula": "AlInN2", "space_group": "Pmc2_1", "lattice_lengths_A": [3.288, 5.762, 5.368], "face": "(100)", "cells_in_the_ending": 1, "outer_planes_before_relaxing": "In₂N₂, Al₂N₂ at 1.6 Å", "on_the_relaxed_bare_face": "each element's outermost atom lies at a depth of 0.0 Å for N, 0.0 Å for In and 1.6 Å for Al", "note": "The lattice lengths are the unstrained crystal's, and the bare levels the strained film's.", "hse06_gap_eV": 2.51, "r2scan_rvv10_gap_without_spin_orbit_coupling_eV": 1.75, "spin_orbit_coupling_included": true, "bare_ionisation_energy_eV": 5.61, "bare_electron_affinity_eV": 3.1}, "fit": "3 cells of AlInN₂(100) on 4 of GaAs(110), with [010] along [001], in 90.3 Å² and 240 atoms; the film is strained by −0.8% and −1.9% in the plane and +1.2% along its normal", "values": {"valence_offset_eV": -1.17, "conduction_offset_eV": 0.04, "work_of_separation_J_per_m2": 1.33, "shortest_distance_across_A": 1.93, "interface_dipole_eV": -0.73, "alignment": "between types I and II, as the two conduction edges are nearly level"}, "standard_errors": {}, "definitions": {"valence_offset_eV": "The film's valence edge less the substrate's.", "conduction_offset_eV": "The film's conduction edge less the substrate's.", "work_of_separation_J_per_m2": "The energy to part the interface into two relaxed slabs, with the film still strained.", "shortest_distance_across_A": "The shortest distance between an atom of the substrate and one of the film.", "interface_dipole_eV": "How far joining raises the film's levels against the substrate's, from where a common vacuum level puts them."}, "search": ["the learned potential PET-MAD, with D3's dispersion, relaxed 32 placings of 2 pairs of endings, and has a work of separation of 1.34 J/m² for this one", "GaAs ends, before relaxing and in one cell of its face, in GaAs, GaAs at 2.0 Å", "AlInN₂ ends, before relaxing and in one cell of its face, in In₂N₂, Al₂N₂ at 1.6 Å", "AlInN₂'s indices are on its ordered cell's axes, and its (100) is the (11-20) face of its parent wurtzite"], "other_endings": ["in the same DFT with AlInN₂ ending in Al₂N₂, In₂N₂ at 1.6 Å, which ranks 0.22 J/m² behind: valence offset −1.64 eV, conduction offset −0.43 eV, dipole −0.01 eV and work of separation 1.13 J/m², with a bare ionisation energy of 6.80 eV for AlInN₂ and N–Ga nearest across (its joined cell's furthest atom, of Ga, moved 0.75 Å)"], "bonding": "shortest distance across 1.93 Å (N–Ga, the film's atom first); contacts within 1.17 times their covalent radii and 0.7 Å of both atoms' shortest: N–Ga 3.3 per nm² at 1.93–2.02 Å, N–As 2.2 per nm² at 1.96–1.98 Å, In–Ga 2.2 per nm² at 2.46–2.54 Å, In–As 3.3 per nm² at 2.55–2.61 Å", "structure": {"cell_A": [[0.0, 5.65, 0.0], [-15.98, 0.0, 0.0], [0.0, 0.0, 56.0]], "symbols": "Ga As Ga As Ga As Ga As Ga As Ga As Ga As Ga As Ga As Ga As Ga As Ga As Ga As Ga As Ga As Ga As Ga As Ga As Ga As Ga As Ga As Ga As Ga As Ga As Ga As Ga As Ga As Ga As Ga As Ga As Ga As Ga As Ga As Ga As Ga As Ga As Ga As Ga As Ga As Ga As Ga As Ga As Ga As Ga As Ga As Ga As Ga As Ga As Al Al N N In In N N Al Al N N In In N N Al Al N N In In N N Al Al N N In In N N Al Al N N In In N N Al Al N N In In N N Al Al N N In In N N Al Al N N In In N N Al Al N N In In N N Al Al N N In In N N Al Al N N In In N N Al Al N N In In N N Al Al N N In In N N Al Al N N In In N N Al Al N N In In N N Al Al N N In In N N Al Al N N In In N N Al Al N N In In N N", "substrate_atoms": 96, "positions_from_the_learned_potential_A": [[-9.99, 2.42, 7.44], [-11.99, 1.23, 6.77], [-11.99, 0.01, 8.92], [-9.99, 4.25, 9.02], [-9.99, 2.81, 11.02], [-11.99, 1.39, 10.99], [-11.98, 0.0, 13.0], [-9.99, 4.24, 13.0], [-9.99, 2.82, 15.0], [-11.98, 1.41, 15.0], [-11.98, 0.0, 16.99], [-9.99, 4.24, 16.99], [-9.99, 2.82, 18.99], [-11.98, 1.41, 18.99], [-11.98, 0.0, 20.99], [-9.99, 4.24, 20.99], [-9.99, 2.82, 22.99], [-11.98, 1.41, 22.99], [-11.99, 0.08, 25.09], [-10.04, 4.23, 25.09], [-9.91, 2.9, 27.17], [-11.97, 1.47, 27.28], [-12.08, 0.09, 29.35], [-9.66, 4.28, 29.4], [-6.0, 2.42, 7.44], [-8.0, 1.23, 6.77], [-7.99, 0.01, 8.92], [-6.0, 4.25, 9.02], [-5.99, 2.81, 11.02], [-7.99, 1.39, 10.99], [-7.99, 0.0, 13.0], [-5.99, 4.24, 13.0], [-5.99, 2.82, 15.0], [-7.99, 1.41, 15.0], [-7.99, 0.0, 16.99], [-5.99, 4.24, 16.99], [-5.99, 2.82, 18.99], [-7.99, 1.41, 18.99], [-7.99, 0.0, 20.99], [-5.99, 4.24, 20.99], [-5.99, 2.82, 22.99], [-7.99, 1.41, 22.99], [-8.06, 5.65, 25.0], [-6.04, 4.29, 24.87], [-6.05, 2.73, 26.67], [-8.01, 1.4, 27.04], [-7.41, 0.35, 29.2], [-6.04, 4.18, 28.54], [-2.0, 2.42, 7.44], [-4.0, 1.23, 6.77], [-4.0, 0.01, 8.92], [-2.0, 4.25, 9.02], [-2.0, 2.81, 11.02], [-4.0, 1.39, 10.99], [-3.99, 0.0, 13.0], [-2.0, 4.24, 13.0], [-2.0, 2.82, 15.0], [-3.99, 1.41, 15.0], [-3.99, 0.0, 16.99], [-2.0, 4.24, 16.99], [-2.0, 2.82, 18.99], [-3.99, 1.41, 18.99], [-3.99, 0.0, 20.99], [-2.0, 4.24, 20.99], [-2.0, 2.82, 22.99], [-3.99, 1.41, 22.99], [-4.0, 5.6, 24.88], [-1.95, 4.29, 24.88], [-1.96, 2.72, 26.68], [-4.0, 1.42, 26.76], [-4.05, 5.51, 28.58], [-2.14, 4.11, 28.59], [-13.99, 2.42, 7.44], [-0.01, 1.23, 6.77], [-0.0, 0.01, 8.92], [-13.98, 4.25, 9.02], [-13.98, 2.81, 11.02], [-0.0, 1.39, 10.99], [-15.98, 0.0, 13.0], [-13.98, 4.24, 13.0], [-13.98, 2.82, 15.0], [0.0, 1.41, 15.0], [0.0, 0.0, 16.99], [-13.98, 4.24, 16.99], [-13.98, 2.82, 18.99], [-15.98, 1.41, 18.99], [-15.98, 0.0, 20.99], [-13.98, 4.24, 20.99], [-13.98, 2.82, 22.99], [0.0, 1.41, 22.99], [-15.91, 0.02, 25.01], [-13.94, 4.24, 25.09], [-14.02, 2.94, 27.18], [-15.95, 1.41, 27.09], [-0.72, 0.23, 29.15], [-14.4, 4.48, 29.32], [-1.72, 0.06, 48.91], [-15.04, 4.31, 48.91], [-3.47, 0.16, 49.23], [-0.8, 4.21, 49.23], [-14.94, 1.22, 47.6], [-1.62, 3.15, 47.6], [-1.12, 1.1, 47.48], [-3.78, 3.27, 47.48], [-1.66, 0.26, 45.83], [-14.97, 4.11, 45.83], [-3.53, 0.16, 45.88], [-0.87, 4.21, 45.88], [-14.97, 1.19, 44.2], [-1.65, 3.19, 44.2], [-1.15, 1.1, 44.2], [-3.82, 3.28, 44.2], [-1.67, 0.27, 42.54], [-14.98, 4.1, 42.54], [-3.54, 0.14, 42.54], [-0.87, 4.24, 42.54], [-14.97, 1.19, 40.87], [-1.65, 3.19, 40.87], [-1.15, 1.1, 40.87], [-3.82, 3.28, 40.87], [-1.67, 0.27, 39.21], [-14.98, 4.1, 39.21], [-3.54, 0.14, 39.21], [-0.87, 4.24, 39.21], [-14.97, 1.19, 37.54], [-1.65, 3.19, 37.54], [-1.15, 1.1, 37.54], [-3.82, 3.28, 37.54], [-1.67, 0.27, 35.88], [-14.98, 4.1, 35.88], [-3.54, 0.14, 35.88], [-0.87, 4.24, 35.88], [-14.97, 1.2, 34.24], [-1.63, 3.16, 34.22], [-1.13, 1.06, 34.18], [-3.78, 3.21, 34.35], [-1.62, 0.19, 32.54], [-14.97, 4.14, 32.55], [-3.48, 5.65, 32.58], [-0.86, 4.13, 32.44], [-14.85, 1.33, 30.91], [-1.97, 3.06, 30.91], [-1.02, 1.08, 30.88], [-4.04, 2.88, 31.36], [-7.05, 0.06, 48.91], [-4.38, 4.31, 48.91], [-8.79, 0.16, 49.23], [-6.13, 4.21, 49.23], [-4.28, 1.22, 47.6], [-6.95, 3.15, 47.6], [-6.45, 1.1, 47.48], [-9.11, 3.27, 47.48], [-6.98, 0.26, 45.83], [-4.32, 4.11, 45.83], [-8.86, 0.16, 45.88], [-6.2, 4.21, 45.88], [-4.31, 1.19, 44.2], [-6.98, 3.19, 44.2], [-6.48, 1.1, 44.2], [-9.14, 3.28, 44.2], [-6.99, 0.27, 42.54], [-4.33, 4.1, 42.54], [-8.86, 0.14, 42.54], [-6.2, 4.24, 42.54], [-4.31, 1.19, 40.87], [-6.98, 3.19, 40.87], [-6.48, 1.1, 40.87], [-9.14, 3.28, 40.87], [-6.99, 0.27, 39.21], [-4.33, 4.1, 39.21], [-8.86, 0.14, 39.21], [-6.2, 4.24, 39.21], [-4.31, 1.19, 37.54], [-6.98, 3.19, 37.54], [-6.48, 1.1, 37.54], [-9.14, 3.28, 37.54], [-6.99, 0.27, 35.88], [-4.33, 4.1, 35.88], [-8.86, 0.14, 35.88], [-6.2, 4.24, 35.88], [-4.3, 1.16, 34.18], [-7.0, 3.16, 34.24], [-6.48, 1.1, 34.21], [-9.16, 3.27, 34.22], [-7.04, 0.26, 32.59], [-4.33, 4.01, 32.76], [-8.9, 0.16, 32.57], [-6.21, 4.26, 32.61], [-4.31, 0.88, 30.82], [-6.35, 3.15, 30.83], [-6.68, 1.04, 30.87], [-9.12, 3.32, 30.91], [-12.37, 0.06, 48.91], [-9.71, 4.31, 48.91], [-14.12, 0.16, 49.23], [-11.46, 4.21, 49.23], [-9.61, 1.22, 47.6], [-12.27, 3.15, 47.6], [-11.77, 1.1, 47.48], [-14.44, 3.27, 47.48], [-12.31, 0.26, 45.83], [-9.65, 4.11, 45.83], [-14.19, 0.16, 45.88], [-11.52, 4.21, 45.88], [-9.64, 1.19, 44.2], [-12.3, 3.19, 44.2], [-11.81, 1.1, 44.2], [-14.47, 3.28, 44.2], [-12.32, 0.27, 42.54], [-9.65, 4.1, 42.54], [-14.19, 0.14, 42.54], [-11.53, 4.24, 42.54], [-9.64, 1.19, 40.87], [-12.3, 3.19, 40.87], [-11.81, 1.1, 40.87], [-14.47, 3.28, 40.87], [-12.32, 0.27, 39.21], [-9.65, 4.1, 39.21], [-14.19, 0.14, 39.21], [-11.53, 4.24, 39.21], [-9.64, 1.19, 37.54], [-12.3, 3.19, 37.54], [-11.81, 1.1, 37.54], [-14.47, 3.28, 37.54], [-12.32, 0.27, 35.88], [-9.65, 4.1, 35.88], [-14.19, 0.14, 35.88], [-11.53, 4.24, 35.88], [-9.66, 1.2, 34.25], [-12.31, 3.2, 34.21], [-11.82, 1.11, 34.23], [-14.47, 3.3, 34.18], [-12.28, 0.29, 32.59], [-9.64, 4.12, 32.6], [-14.16, 0.18, 32.52], [-11.51, 4.24, 32.53], [-9.5, 1.21, 30.85], [-12.06, 3.24, 30.75], [-11.74, 1.14, 30.95], [-14.28, 3.38, 30.89]], "relaxed_positions_A": [[-9.99, 2.42, 7.44], [-11.99, 1.23, 6.77], [-11.99, 0.01, 8.92], [-9.99, 4.25, 9.02], [-9.99, 2.81, 11.02], [-11.99, 1.39, 10.99], [-11.98, 0.0, 13.0], [-9.99, 4.24, 13.0], [-9.99, 2.82, 15.0], [-11.98, 1.41, 15.0], [-11.98, 0.0, 16.99], [-9.99, 4.24, 16.99], [-9.99, 2.82, 18.99], [-11.98, 1.41, 18.99], [-11.98, 0.0, 20.99], [-9.99, 4.24, 20.99], [-9.99, 2.82, 22.99], [-11.98, 1.41, 22.99], [-11.99, 0.05, 25.08], [-10.02, 4.22, 25.08], [-9.91, 2.78, 27.12], [-12.0, 1.44, 27.2], [-11.97, 0.08, 29.31], [-10.08, 3.97, 29.35], [-6.0, 2.42, 7.44], [-8.0, 1.23, 6.77], [-7.99, 0.01, 8.92], [-6.0, 4.25, 9.02], [-5.99, 2.81, 11.02], [-7.99, 1.39, 10.99], [-7.99, 0.0, 13.0], [-5.99, 4.24, 13.0], [-5.99, 2.82, 15.0], [-7.99, 1.41, 15.0], [-7.99, 0.0, 16.99], [-5.99, 4.24, 16.99], [-5.99, 2.82, 18.99], [-7.99, 1.41, 18.99], [-7.99, 0.0, 20.99], [-5.99, 4.24, 20.99], [-5.99, 2.82, 22.99], [-7.99, 1.41, 22.99], [-8.04, 5.65, 25.0], [-6.02, 4.29, 24.87], [-6.06, 2.79, 26.74], [-7.96, 1.37, 27.02], [-7.47, 0.43, 29.35], [-6.09, 4.25, 28.63], [-2.0, 2.42, 7.44], [-4.0, 1.23, 6.77], [-4.0, 0.01, 8.92], [-2.0, 4.25, 9.02], [-2.0, 2.81, 11.02], [-4.0, 1.39, 10.99], [-3.99, 0.0, 13.0], [-2.0, 4.24, 13.0], [-2.0, 2.82, 15.0], [-3.99, 1.41, 15.0], [-3.99, 0.0, 16.99], [-2.0, 4.24, 16.99], [-2.0, 2.82, 18.99], [-3.99, 1.41, 18.99], [-3.99, 0.0, 20.99], [-2.0, 4.24, 20.99], [-2.0, 2.82, 22.99], [-3.99, 1.41, 22.99], [-4.01, 5.63, 24.92], [-1.97, 4.29, 24.89], [-1.98, 2.71, 26.7], [-4.03, 1.41, 26.83], [-4.04, 5.51, 28.72], [-2.11, 4.11, 28.6], [-13.99, 2.42, 7.44], [-0.01, 1.23, 6.77], [-0.0, 0.01, 8.92], [-13.98, 4.25, 9.02], [-13.98, 2.81, 11.02], [-0.0, 1.39, 10.99], [-15.98, 0.0, 13.0], [-13.98, 4.24, 13.0], [-13.98, 2.82, 15.0], [0.0, 1.41, 15.0], [0.0, 0.0, 16.99], [-13.98, 4.24, 16.99], [-13.98, 2.82, 18.99], [-15.98, 1.41, 18.99], [-15.98, 0.0, 20.99], [-13.98, 4.24, 20.99], [-13.98, 2.82, 22.99], [0.0, 1.41, 22.99], [-15.93, 0.0, 25.02], [-13.95, 4.23, 25.06], [-14.01, 2.92, 27.16], [-15.95, 1.41, 27.08], [-0.67, 0.21, 29.14], [-14.28, 4.48, 29.31], [-1.67, 0.06, 48.96], [-14.98, 4.3, 48.96], [-3.41, 0.16, 49.28], [-0.75, 4.21, 49.28], [-14.88, 1.22, 47.65], [-1.57, 3.15, 47.65], [-1.07, 1.09, 47.53], [-3.73, 3.27, 47.53], [-1.61, 0.26, 45.88], [-14.92, 4.11, 45.88], [-3.48, 0.16, 45.93], [-0.82, 4.21, 45.93], [-14.91, 1.18, 44.25], [-1.6, 3.18, 44.25], [-1.1, 1.09, 44.25], [-3.76, 3.27, 44.25], [-1.61, 0.27, 42.58], [-14.93, 4.09, 42.58], [-3.48, 0.13, 42.58], [-0.82, 4.23, 42.58], [-14.91, 1.18, 40.92], [-1.6, 3.18, 40.92], [-1.1, 1.09, 40.92], [-3.76, 3.27, 40.92], [-1.61, 0.27, 39.26], [-14.93, 4.09, 39.26], [-3.48, 0.13, 39.26], [-0.82, 4.23, 39.26], [-14.91, 1.18, 37.59], [-1.6, 3.18, 37.59], [-1.1, 1.09, 37.59], [-3.76, 3.27, 37.59], [-1.61, 0.27, 35.93], [-14.93, 4.09, 35.93], [-3.48, 0.13, 35.93], [-0.82, 4.23, 35.93], [-14.93, 1.18, 34.27], [-1.61, 3.18, 34.22], [-1.09, 1.07, 34.22], [-3.75, 3.23, 34.38], [-1.58, 0.19, 32.55], [-14.9, 4.12, 32.59], [-3.42, 5.67, 32.61], [-0.77, 4.15, 32.48], [-14.78, 1.29, 30.96], [-1.84, 3.06, 30.92], [-0.92, 1.06, 30.88], [-3.84, 2.94, 31.4], [-6.99, 0.06, 48.96], [-4.33, 4.3, 48.96], [-8.74, 0.16, 49.28], [-6.08, 4.21, 49.28], [-4.23, 1.22, 47.65], [-6.89, 3.15, 47.65], [-6.39, 1.09, 47.53], [-9.06, 3.27, 47.53], [-6.93, 0.26, 45.88], [-4.27, 4.11, 45.88], [-8.81, 0.16, 45.93], [-6.14, 4.21, 45.93], [-4.26, 1.18, 44.25], [-6.92, 3.18, 44.25], [-6.43, 1.09, 44.25], [-9.09, 3.27, 44.25], [-6.94, 0.27, 42.58], [-4.27, 4.09, 42.58], [-8.81, 0.13, 42.58], [-6.15, 4.23, 42.58], [-4.26, 1.18, 40.92], [-6.92, 3.18, 40.92], [-6.43, 1.09, 40.92], [-9.09, 3.27, 40.92], [-6.94, 0.27, 39.26], [-4.27, 4.09, 39.26], [-8.81, 0.13, 39.26], [-6.15, 4.23, 39.26], [-4.26, 1.18, 37.59], [-6.92, 3.18, 37.59], [-6.43, 1.09, 37.59], [-9.09, 3.27, 37.59], [-6.94, 0.27, 35.93], [-4.27, 4.09, 35.93], [-8.81, 0.13, 35.93], [-6.15, 4.23, 35.93], [-4.24, 1.16, 34.2], [-6.93, 3.17, 34.27], [-6.43, 1.1, 34.28], [-9.1, 3.28, 34.27], [-6.98, 0.29, 32.64], [-4.29, 4.02, 32.74], [-8.85, 0.17, 32.61], [-6.17, 4.26, 32.63], [-4.31, 1.0, 30.88], [-6.71, 3.22, 30.87], [-6.52, 1.1, 31.0], [-9.06, 3.34, 30.93], [-12.32, 0.06, 48.96], [-9.66, 4.3, 48.96], [-14.07, 0.16, 49.28], [-11.4, 4.21, 49.28], [-9.56, 1.22, 47.65], [-12.22, 3.15, 47.65], [-11.72, 1.09, 47.53], [-14.38, 3.27, 47.53], [-12.26, 0.26, 45.88], [-9.59, 4.11, 45.88], [-14.13, 0.16, 45.93], [-11.47, 4.21, 45.93], [-9.59, 1.18, 44.25], [-12.25, 3.18, 44.25], [-11.76, 1.09, 44.25], [-14.42, 3.27, 44.25], [-12.27, 0.27, 42.58], [-9.6, 4.09, 42.58], [-14.14, 0.13, 42.58], [-11.47, 4.23, 42.58], [-9.59, 1.18, 40.92], [-12.25, 3.18, 40.92], [-11.76, 1.09, 40.92], [-14.42, 3.27, 40.92], [-12.27, 0.27, 39.26], [-9.6, 4.09, 39.26], [-14.14, 0.13, 39.26], [-11.47, 4.23, 39.26], [-9.59, 1.18, 37.59], [-12.25, 3.18, 37.59], [-11.76, 1.09, 37.59], [-14.42, 3.27, 37.59], [-12.27, 0.27, 35.93], [-9.6, 4.09, 35.93], [-14.14, 0.13, 35.93], [-11.47, 4.23, 35.93], [-9.59, 1.2, 34.27], [-12.24, 3.16, 34.27], [-11.76, 1.07, 34.27], [-14.41, 3.28, 34.23], [-12.21, 0.21, 32.64], [-9.58, 4.12, 32.63], [-14.09, 0.16, 32.57], [-11.46, 4.16, 32.59], [-9.45, 1.13, 30.79], [-12.02, 3.08, 30.85], [-11.69, 0.99, 30.99], [-14.2, 3.34, 30.9]], "largest_force_eV_per_A": 0.037}, "run_times": ["structure search with the learned potential PET-MAD and D3 (240 atoms): 409 s on 16 vCPUs (AMD EPYC).", "r²SCAN+rVV10 potentials and edges of a bulk crystal in our DFT code, 2 runs (2 to 8 atoms): 5 to 9 s each on 16 vCPUs (AMD EPYC, Intel Xeon).", "HSE06 band edges of a bulk crystal in our DFT code, 2 runs (2 to 8 atoms): 9 to 11 s each on 16 vCPUs (AMD EPYC, Intel Xeon).", "r²SCAN+rVV10 relaxation of a slab in our DFT code, 6 runs (96 to 240 atoms): 78 to 3,941 s each on 16 vCPUs (AMD EPYC, Intel Xeon).", "r²SCAN+rVV10 single point of a slab in our DFT code, 5 runs (96 to 240 atoms): 54 to 568 s each on 16 vCPUs (AMD EPYC, Intel Xeon)."]}